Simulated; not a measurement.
{"step": "Al(C2H5)2F* → Al(C2H5)2* + F*", "face": "Ni₂Al₃(10-11)", "method": "r²SCAN+rVV10 single points in two plane-wave PAW programs, our DFT code and VASP 6.6.1 (at 600 eV, mostly on its GW or hard potentials, with real-space projectors and from a rough start in RPBE), on a saddle and the minima on its two sides, as rev-vdW-DF2 made them from a learned potential's path. They share the slab of 90 atoms, the k-mesh and the smearing. Both values are without spin, so that they can be compared. rev-vdW-DF2 found no moment at the saddle, though r²SCAN may have a lower, magnetic state. The minima needn't be the lowest states of the reactants and products, and a star marks what is adsorbed. This tests the programs, and says nothing of the functional's own error.", "bonded": {"before": "Al to 3 Al; C to 1 Al; F to 1 Al", "top": "Al to 2 Al; C to 1 Al; F to 1 Al", "after": "Al to 4 Al; C to 1 Al; F to 1 Al"}, "top_above_the_minimum_before_it_eV": {"our DFT code": 0.385, "VASP": 0.387, "difference": "0.002 eV, 0.5% of their mean size"}, "top_above_the_minimum_after_it_eV": {"our DFT code": 0.553, "VASP": 0.564, "difference": "0.011 eV, 2.0% of their mean size"}, "run_times": ["r²SCAN+rVV10 single point on a slab in our DFT code, with a search for lower electronic states, 3 runs (106 atoms): 151 to 373 s each on 16 vCPUs (AMD EPYC, Intel Xeon)."]}